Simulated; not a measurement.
{"property": "segregation of a dopant, solute or vacancy to a planar fault", "host": "Rh", "host_structure": "fcc", "fault": "top of the slip by 1/6[1 1 -2] on (1 1 1)", "guest": "Pb on a site of Rh", "series": ["Guests on sites of Rh at the top of the slip by 1/6[1 1 -2] on (1 1 1) in fcc Rh"], "definition": "A segregation energy is that of the cell with the guest at a site, less that with it at the reference, 9.9 Å from the fault's middle. A negative one means that the fault binds the guest. The crystal has slipped by 0.56 of the vector, where its energy is highest, so a negative one lowers the barrier to slip.", "method": "r²SCAN, with plane waves and PAW, in a fixed periodic cell of 120 sites, in which the faults lie 22 Å apart and the guest 9.3 Å from its images. The learned potential PET-MAD, which knows no charge, relaxed 15 starts, with the guest or its neighbours pushed off each site. r²SCAN relaxed every atom, from each ideal site, keeping each start's symmetry, with each atomic plane's centre held sideways. The plane waves faded out smoothly about a cutoff of 450 eV, with Gaussian smearing of 0.2 eV, and energies are taken to zero width. It was relaxed on 4×4×1 k-points, and its energy is on 7×7×2. The DFT code's search for lower electronic states ran on each final structure, on the coarser mesh, and included magnetic ones. PBEsol and RPBE repeated the main sites as single points on r²SCAN's structures, at 360 and 360 eV. The structures were scaled by 0.995 for PBEsol and 1.014 for RPBE, which brings the pure host to that functional's own volume. There is no spin–orbit coupling, and no vibration or temperature. Neighbours are listed out to 3.28 Å, or to 1.22 times the nearest one's distance if that is more.", "known_errors": "These segregation energies haven't been checked against measurements. Wider or longer cells, or denser k-meshes, moved the energies of ten substitutional solutes in nonmagnetic elemental metals by 0.005 eV (5%) on average, and at most by 0.02. Larger cells weren't tried in compounds. A search with three times the starts and no symmetry changed one of 13 cases drawn at random, none of them an interstitial, by over 0.01 eV. That was Ni in TiN, by 0.06, which can leave its site in several directions. A metal's expansion is an estimate, corrected by the finer mesh's stress and a guessed stiffness, and can differ by 0.05 Å from its relaxed structure's.", "segregation_energy_on_the_site_nearest_the_fault's_middle_eV": {"r2SCAN": -0.25, "PBEsol": -0.266, "RPBE": -0.235}, "agreement": "The methods agree on the sign. They span 0.031, or 12% of their mean size.", "sites": [{"height_ang": -1.14, "segregation_energy_eV": {"r2SCAN": -0.25, "PBEsol": -0.266, "RPBE": -0.235}, "r2SCAN": {"without_the_guest": {"neighbours_ang": "2 Rh at 2.649, 3 Rh at 2.680, 6 Rh at 2.688, 1 Rh at 3.193", "bader_charge_e": -0.01}, "neighbours_ang": "2 Rh at 2.708, 6 Rh at 2.751, 2 Rh at 2.780, 1 Rh at 2.795, 1 Rh at 3.174", "move_off_the_site_ang": 0.05, "bader_charge_e": 0.58, "segregation_on_the_coarser_mesh_eV": -0.248}}, {"height_ang": -3.32, "segregation_energy_eV": {"r2SCAN": -0.049, "PBEsol": -0.04, "RPBE": -0.039}, "r2SCAN": {"without_the_guest": {"neighbours_ang": "3 Rh at 2.680, 9 Rh at 2.687", "bader_charge_e": 0.01}, "neighbours_ang": "4 Rh at 2.745, 3 Rh at 2.750, 1 Rh at 2.757, 1 Rh at 2.765, 2 Rh at 2.777, 1 Rh at 2.783", "move_off_the_site_ang": 0.03, "bader_charge_e": 0.61, "segregation_on_the_coarser_mesh_eV": -0.063}}, {"height_ang": -5.52, "segregation_energy_eV": {"r2SCAN": 0.045}, "r2SCAN": {"without_the_guest": {"neighbours_ang": "12 Rh at 2.687", "bader_charge_e": 0.0}, "neighbours_ang": "4 Rh at 2.746, 2 Rh at 2.750, 6 Rh at 2.765", "move_off_the_site_ang": 0.0, "bader_charge_e": 0.6, "segregation_on_the_coarser_mesh_eV": 0.038}}, {"height_ang": -7.71, "segregation_energy_eV": {"r2SCAN": 0.017}, "r2SCAN": {"without_the_guest": {"neighbours_ang": "12 Rh at 2.688", "bader_charge_e": 0.0}, "neighbours_ang": "6 Rh at 2.748, 5 Rh at 2.765, 1 Rh at 2.769", "move_off_the_site_ang": 0.0, "bader_charge_e": 0.6, "segregation_on_the_coarser_mesh_eV": 0.013}}, {"height_ang": -9.91, "role": "the reference", "stands_at_eV": 0.0, "r2SCAN": {"without_the_guest": {"neighbours_ang": "12 Rh at 2.688", "bader_charge_e": 0.0}, "neighbours_ang": "6 Rh at 2.748, 6 Rh at 2.765", "move_off_the_site_ang": 0.0, "bader_charge_e": 0.6}}], "change_in_the_fault's_energy_for_each_percent_of_those_sites_mJ_per_m2": {"about": "It's an estimate for dilute guests spread at random, with no segregation. One part sums the energies on the 6 atomic planes of Rh nearest the fault, and is uncertain by about 2.6, from the reference alone. The other is from the fault's own stress, as each per cent changes the lattice by +0.197%, taken as alike along all axes.", "r2SCAN": -13.6, "its_parts": {"from_the_sites": -13.0, "from_the_lattice": -0.6}}, "relaxation_volume_at_the_reference_from_the_cell's_pressure_r2SCAN_ang3": 8.1, "clean_fault_r2SCAN": {"energy_mJ_per_m2": 496, "expansion_along_the_normal_ang": 0.06, "volume_for_each_site_ang3": 13.77}, "perfect_crystal_r2SCAN": {"space_group": "Fm-3m (225)", "unstrained_cell_to_which_the_indices_refer": {"a_ang": 3.801, "b_ang": 3.801, "c_ang": 3.801, "alpha": 90.0, "beta": 90.0, "gamma": 90.0}, "bulk_modulus_at_fixed_shape_and_sites_GPa": 281}, "structures_r2SCAN": {"about": "The atoms are those nearest the guest, in Å from it, with z along the fault's normal.", "cell_ang": [[8.063, -4.655, 0.0], [0.0, 9.311, 0.0], [-0.591, 1.21, 22.007]], "at_a_height_of_-1.14_ang": ["Pb 0.000 0.000 0.000", "Rh -0.613 1.255 2.319", "Rh 0.781 -1.160 2.322", "Rh 2.750 0.007 -0.043", "Rh 1.381 2.379 -0.045", "Rh 1.362 -2.390 -0.039", "Rh -1.373 -2.385 -0.050", "Rh -2.751 0.003 -0.052", "Rh -1.389 2.375 -0.043", "Rh 1.368 -0.794 -2.284", "Rh -0.005 1.584 -2.286", "Rh -1.378 -0.795 -2.299", "Rh -1.946 -1.123 2.242", "Rh 2.090 1.208 2.254", "Rh 2.680 1.548 -2.238", "Rh -0.002 -3.100 -2.235", "Rh -2.687 1.550 -2.235", "Rh -0.592 -3.452 2.245", "Rh -3.286 1.216 2.245", "Rh 0.751 3.538 2.245", "Rh 3.439 -1.118 2.246", "Rh -0.596 -0.343 4.436", "Rh 2.095 -3.455 2.250", "Rh -1.945 3.542 2.250", "Rh 4.018 -2.325 -0.046", "Rh -0.004 4.643 -0.048", "Rh -4.030 -2.327 -0.055", "Rh 4.034 -0.781 -2.245", "Rh -1.344 3.883 -2.245", "Rh 2.691 -3.106 -2.244"], "at_the_reference": ["Pb 0.000 0.000 0.000", "Rh -1.374 -2.378 0.000", "Rh 1.374 -2.378 0.002", "Rh 1.374 2.380 -0.001", "Rh 2.748 0.001 0.001", "Rh -2.748 0.001 -0.001", "Rh -1.374 2.380 -0.001", "Rh 1.376 -0.792 -2.262", "Rh -1.375 0.796 2.262", "Rh -1.376 -0.794 -2.263", "Rh 0.000 -1.589 2.263", "Rh 0.000 1.592 -2.263", "Rh 1.378 0.797 2.263", "Rh 0.000 -3.098 -2.200", "Rh 2.684 1.550 -2.200", "Rh -2.684 -1.548 2.201", "Rh 2.683 -1.548 2.201", "Rh -2.683 1.550 -2.200", "Rh -0.001 3.100 2.199", "Rh -4.031 -2.326 0.000", "Rh 0.000 -4.654 -0.001", "Rh -4.032 2.329 0.000", "Rh -2.696 -3.106 -2.207", "Rh 2.696 -3.106 -2.207", "Rh 2.696 3.107 2.207", "Rh 4.039 -0.780 -2.206", "Rh 1.343 -3.887 2.207", "Rh -4.039 0.782 2.206", "Rh -2.697 3.108 2.206", "Rh -1.343 3.889 -2.207"]}, "run_times": ["r²SCAN relaxation of the perfect crystal, in the DFT code (1 atoms): 13 s on 8 vCPUs (AMD EPYC).", "r²SCAN single points of the perfect crystal, in the DFT code (10 atoms): 175 s on 8 vCPUs (AMD EPYC).", "r²SCAN relaxations and single points along a slip, in the DFT code, 2 runs (10 atoms): 179 to 1,861 s each on 16 vCPUs (AMD EPYC).", "a search of a guest's sites and forms on the learned potential PET-MAD (120 atoms): 45 s on 16 vCPUs (AMD EPYC).", "r²SCAN runs of the wide cell without a guest, in the DFT code, 2 runs (120 atoms): 902 to 1,125 s each on 16 vCPUs (AMD EPYC, Intel Xeon).", "r²SCAN relaxation and single point of a guest at one site, in the DFT code, 5 runs (120 atoms): 1,375 to 1,821 s each on 16 vCPUs (AMD EPYC, Intel Xeon).", "PBEsol search for the perfect crystal's volume, in the DFT code (1 atoms): 7 s on 8 vCPUs (AMD EPYC).", "PBEsol single points on r²SCAN's structures, in the DFT code, 3 runs (120 atoms): 1,763 to 4,606 s each on 16 vCPUs (Intel Xeon).", "RPBE search for the perfect crystal's volume, in the DFT code (1 atoms): 8 s on 8 vCPUs (AMD EPYC).", "RPBE single points on r²SCAN's structures, in the DFT code, 3 runs (120 atoms): 731 to 1,192 s each on 16 vCPUs (AMD EPYC, Intel Xeon)."]}